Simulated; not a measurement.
{"series": "Adsorption of the chlorosilanes on amorphous Al₂O₃ with 7.2 OH per nm²", "what_changes": "the number of Cl", "about": "These values are gathered from the members' own records, and the series may have further members that aren't given here. A pair of members is compared in the methods that have both. The methods disagree on it if two put it in opposite orders, each by more than any stated margin, and it's otherwise too close to tell if one is within that margin. Signs are counted likewise. A percentage is null where the mean size is within the margin. Agreement between methods doesn't show that they're right.", "quantities": [{"quantity": "adsorption energy, in eV", "methods_and_checks": ["Plane-wave PAW DFT, with one adsorbate in a periodic slab's cell. A learned potential proposed the poses, r²SCAN+rVV10 relaxed the best, and the other functionals took its lowest structure, which they relaxed again on metals and left as it was elsewhere, so another form may be lower in them. Each value is for the lowest structure found in which the adsorbate stays whole, counted from the clean slab and the free adsorbate, and is negative for binding. A member that reacted in every start, or in effect in its lowest structure, is missing. Reactions weren't searched for and no barrier was calculated, so a member with no remark on a lower product may be only metastable too. Members can also differ in their cell, as each one's coverage shows, and unlike surfaces in their slab's thickness and in how fully they're ended."], "members": [{"member": "SiH4", "note": "0.9 per nm²; no bond to the surface, with 1 O–H bond of the slab opened; counted from a metastable form of the clean slab; its class is unchecked against measurements", "r²SCAN+rVV10": -0.46, "rev-vdW-DF2": -0.36, "RPBE-D3": -0.39, "HSE06-D3": -0.53, "ωB97M-V": -0.51}, {"member": "SiH3Cl", "note": "0.9 per nm²; Si bonded to the surface's O at 1.92 Å, hydrogen-bonded, with 1 O–H bond of the slab opened; counted from a metastable form of the clean slab; its class is unchecked against measurements", "r²SCAN+rVV10": -1.06, "rev-vdW-DF2": -0.91, "RPBE-D3": -0.9, "HSE06-D3": -1.18, "ωB97M-V": -1.1}, {"member": "SiH2Cl2", "note": "0.9 per nm²; Si bonded to the surface's O at 1.87 Å, hydrogen-bonded, with 1 O–H bond of the slab opened; counted from a metastable form of the clean slab; its class is unchecked against measurements", "r²SCAN+rVV10": -1.12, "rev-vdW-DF2": -0.94, "RPBE-D3": -0.93, "HSE06-D3": -1.24, "ωB97M-V": -1.15}, {"member": "SiHCl3", "note": "0.9 per nm²; Si bonded to the surface's O at 1.85 Å, hydrogen-bonded, with 1 O–H bond of the slab opened; counted from a metastable form of the clean slab; the search also met a lower product of a reaction, at -1.44 eV in r²SCAN+rVV10; its class is unchecked against measurements", "r²SCAN+rVV10": -1.03, "rev-vdW-DF2": -0.85, "RPBE-D3": -0.82, "HSE06-D3": -1.19, "ωB97M-V": -1.08}, {"member": "SiCl4", "note": "0.9 per nm²; Si bonded to the surface's O at 1.73 Å, hydrogen-bonded, with 1 O–H bond of the slab opened, reaching below the outermost atoms; counted from a metastable form of the clean slab; its class is unchecked against measurements", "r²SCAN+rVV10": -0.85, "rev-vdW-DF2": -0.63, "RPBE-D3": -0.49, "HSE06-D3": -0.99, "ωB97M-V": -0.95}], "agreement": {"margin": 0.05, "all methods": {"on_each_member's_sign": {"agree": 5, "disagree": 0}, "on_each_pair's_order": {"agree": 7, "disagree": 0, "too_close_to_tell": 3}}, "rev-vdW-DF2 against r²SCAN+rVV10": {"on_each_member's_sign": {"agree": 5, "disagree": 0}, "on_each_pair's_order": {"agree": 8, "disagree": 0, "too_close_to_tell": 2}, "mean_difference": 0.166, "mean_absolute_difference_as_percent_of_the_mean_size": 18.4, "mean_absolute_difference_in_changes_between_members_as_percent_of_their_mean_size": 17.6}, "RPBE-D3 against r²SCAN+rVV10": {"on_each_member's_sign": {"agree": 5, "disagree": 0}, "on_each_pair's_order": {"agree": 8, "disagree": 0, "too_close_to_tell": 2}, "mean_difference": 0.198, "mean_absolute_difference_as_percent_of_the_mean_size": 21.9, "mean_absolute_difference_in_changes_between_members_as_percent_of_their_mean_size": 41.2}, "HSE06-D3 against r²SCAN+rVV10": {"on_each_member's_sign": {"agree": 5, "disagree": 0}, "on_each_pair's_order": {"agree": 8, "disagree": 0, "too_close_to_tell": 2}, "mean_difference": -0.122, "mean_absolute_difference_as_percent_of_the_mean_size": 13.5, "mean_absolute_difference_in_changes_between_members_as_percent_of_their_mean_size": 13.1}, "ωB97M-V against r²SCAN+rVV10": {"on_each_member's_sign": {"agree": 5, "disagree": 0}, "on_each_pair's_order": {"agree": 8, "disagree": 0, "too_close_to_tell": 2}, "mean_difference": -0.054, "mean_absolute_difference_as_percent_of_the_mean_size": 6.0, "mean_absolute_difference_in_changes_between_members_as_percent_of_their_mean_size": 9.8}}}]}